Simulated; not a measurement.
{"formula": "RbAu2F7", "space_group": "C2/c", "property": "Bader charges", "method": {"name": "r²SCAN, with Bader's analysis of the density", "program": "our DFT code", "known_error": "In our tests on over 100 crystals, our DFT code's and VASP's mean charges of an element differed by 0.01 e in the median, and by about 0.3 e at most, in perchlorates, where our DFT code's match a calculation with all the electrons."}, "notes": ["Sites are numbered by element in the order of the structure's list, and are given only where an element's atoms differ by 0.05 e or more.", "A Bader charge is not an oxidation state: in a salt it's usually smaller, and in an alloy it also counts how the atoms share the space.", "Our own script averages the atoms' charges, and gives any maximum of the density on a bond between two like atoms of a non-metal or metalloid to those atoms.", "The values leave out spin–orbit coupling.", "The remaining notes are on the crystal's structure and ground state.", "In our tests on compounds of Rh, Ir, Pd, Pt or Au with oxygen or a halogen, the gap in r²SCAN was typically 30 to 50% narrower than HSE06's, which may itself be too wide.", "With spin–orbit coupling a gap in r²SCAN is usually too narrow, so it needn't be nearer the real one than the gap without."], "values": {"mean_charges_e": {"Rb": 0.94, "Au": 1.54, "F": -0.58}, "charges_of_unlike_sites_e": {"F1": -0.55, "F2": -0.54, "F3": -0.6, "F4": -0.6}, "mean_basin_volumes_Å3": {"Rb": 27.0, "Au": 17.9, "F": 15.6}}, "structure": {"cell": {"a": 11.186, "b": 10.187, "c": 7.46, "beta": 124.69}, "sites": [["Rb", "4e", 0, 0.1895, 0.25], ["Au", "8f", 0.1876, 0.3962, 0.8476], ["F", "4e", 0, 0.693, 0.25], ["F", "8f", 0.1292, 0.0296, 0.055], ["F", "8f", 0.1389, 0.4522, 0.4475], ["F", "8f", 0.2375, 0.2432, 0.7499]], "relaxed_in": "r²SCAN", "starting_structure": "a guess, made by putting other elements into another crystal's structure, and relaxing or resizing it with learned potentials"}, "ground_state": {"method": "r²SCAN", "program": "our DFT code", "energy_above_hull_meV_per_atom": 2, "magnetic_order": "none"}, "run_times": {"this_property": ["Our DFT code, r²SCAN single point with Bader charges (20 atoms, 120 k-points): 19 s on 16 vCPUs (Intel Xeon)."]}}